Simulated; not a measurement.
{"reaction": "IrCl3 + Si2H6 → IrHCl2 + SiH3SiH2Cl", "what": "Exchange of ligands in the gas: Cl on Ir changes places with H on the Si of Si2H6.", "about": "One reaction of two uncharged molecules in the gas. The first is a precursor for atomic layer or chemical vapour deposition, a fragment of one or the product of its earlier exchanges, and the other a co-reactant, etchant, by-product or radical that it may meet. Such reactions run where doses overlap, and are only analogues of those on a surface. The reaction was listed by rule, so the same pair may react faster in another way, and its molecules may never have been made. Each is taken as a monomer, though some, such as BH3 and many of Al's, dimerise. Formulas show which atoms are joined, and no multiple bonds.", "method": {"program": "PySCF 2.15.1, in Gaussian basis sets with density fitting. Elements beyond Kr have scalar-relativistic core potentials, and lighter ones no relativity.", "search": "The learned potential OrbMol-v2 searched each molecule's shapes, conformers and spins. It sought the path from random guesses with the bonds half made, and by drawing the free molecules together, and followed each saddle down on both sides. Isomers of one complex are taken to interconvert freely.", "structures": "The lowest few forms of each molecule and the lowest path's saddles were relaxed in ωB97X-D3(BJ), in def2-TZVP with def2-SVP on C and H. So were that path's intermediates, and the reactants' complex and the deepest one where the potential binds them by over 34 kJ/mol, in one whole spin. That functional also gave the harmonic vibrations (by finite differences), the dipoles, the Mayer bond orders and the Hirshfeld charges, whose free atoms are spherical, spin-restricted Hartree–Fock ones.", "energies": "Single points on those structures in def2-TZVPD, with no counterpoise correction. ωB97M-V is the main method, and each molecule has the spin that is lowest in it. Open shells are unrestricted, and so is a singlet saddle, pair's complex or molecule with a partly filled d shell, where ωB97X-D3(BJ) finds that lower. Those states were tested for stability only in that functional, from which the others start. The d⁰ molecules of Cr, Ru and Os were tested too, unless a doubt says otherwise, but are taken as open shells only where all four functionals prefer that by 8 kJ/mol or more, since exact exchange favours it. Other singlet molecules are restricted and untested. r²SCAN has no exact exchange, and usually puts barriers too low. Spin–orbit coupling is left out, but for the levels of free O, OH and halogen atoms, which are from separate first-order PBE0 runs in our DFT code.", "CCSD(T)": "On restricted Hartree–Fock orbitals with a frozen core, in def2-TZVPP, plus MP2's change on going to def2-QZVPP. It isn't extrapolated to a complete basis. Transition metals' outer s and p shells, and the d shells of Ga to Br and In to I, are correlated in these valence bases with no counterpoise correction, which overbinds their saddles and complexes (by up to 26 kJ/mol, or 39%, in a few tests in MP2).", "thermal_terms": "Ideal gases at 1 bar, of rigid rotors with unscaled harmonic vibrations, each in one conformer. The entropy of modes under about 100 cm⁻¹ is damped by Grimme's formula. All the methods share these terms.", "rates": "Transition-state theory from the free reactants over each saddle, with Eckart's tunnelling. That is in series with their meeting, as hard spheres 5 Å across, and with the products' parting, by detailed balance with such a meeting (or for a single product, with its falling apart at kT/h). They're forward rates, in the limit of high pressure, with any complex in a steady state. An error of 10 kJ/mol changes one eightfold at 300 °C. The shared entropies' error can be tenfold too, and isn't in the spread."}, "known_errors": ["Against measurements on small molecules, ωB97M-V missed three of our five marks. Its reaction enthalpies are off by 7 kJ/mol on average (8%) in 27 cases with no transition metal, which passed, and by 20 (24%) in 14 with one, which missed. Its 16 rates of abstraction are off threefold on average, which passed. Its 12 other rates are off twentyfold, and their changes between like cases by 106%, which missed. The worst are its only two of transition metals: Ti(NMe2)4 with NH3 is ten million times too slow, for no known reason, and Fe(CO)4 with H2, which changes spin, 20,000 times too fast. Its 20 activation energies are off by 7 kJ/mol (42%), which missed. In that order CCSD(T), which lacks that Ti case, is off by 6%, 16%, elevenfold, eightfold and 21%. Four more cases have no calculated rate. Nearly all the rates are of silanes and germanes, and none is of Mo, W, Ru, Rh or Ir, nor of an exchange between centres, a silylation, an addition to an oxo or a transfer of O.", "In 47 random cases with a rate, most of them small, a separate search from other random starts gave one over ten times higher in 1 (2%), by 300,000 times, and over ten times lower in 2.", "DFT refines only the potential's lowest saddle for a stage, unless that fails. "], "molecules": {"IrCl3": {"spin": "triplet", "other_spins_over_it_kJ_mol": {"singlet": {"ωB97M-V": 14.1, "PW6B95-D3(BJ)": 18.3, "PBE0-D3(BJ)": 24.4, "r²SCAN-D4": 32.8}}, "reacting_bonds": ["Ir–Cl 2.18 Å, order 1.14"], "charges_e": ["Ir +0.28"], "dipole_D": 1.08, "symmetry_number": 2}, "Si2H6": {"spin": "singlet", "reacting_bonds": ["Si–H 1.49 Å, order 0.95"], "charges_e": ["Si +0.20"], "dipole_D": 0.0, "symmetry_number": 6}, "IrHCl2": {"spin": "triplet", "other_spins_over_it_kJ_mol": {"singlet, as one determinant that mixes spins (⟨S²⟩ is 0.86 in ωB97M-V), so the pure spin's gap can be twice this": {"ωB97M-V": 21.3, "PBE0-D3(BJ)": 20.8, "r²SCAN-D4": 24.2}}, "reacting_bonds": ["Ir–H 1.54 Å, order 0.98"], "charges_e": ["Ir +0.21"], "dipole_D": 0.2, "symmetry_number": 2}, "SiH3SiH2Cl": {"spin": "singlet", "reacting_bonds": ["Si–Cl 2.06 Å, order 1.11"], "charges_e": ["Si +0.25"], "dipole_D": 1.44, "symmetry_number": 1}}, "reaction_enthalpy_at_298_K_kJ_mol": {"ωB97M-V": -115.5, "PBE0-D3(BJ)": -107.0, "r²SCAN-D4": -101.5, "CCSD(T)": -106.5, "range": "14.0 kJ/mol, 13% of their mean size", "signs": "agree"}, "of_which_zero_point_kJ_mol": 0.3, "reaction_entropy_at_298_K_J_mol_K": 14.6, "ωB97M-V_reaction_free_energy_at_1_bar_kJ_mol": {"100 °C": -120.9, "200 °C": -122.4, "300 °C": -123.9, "400 °C": -125.4}, "paths": [{"whole_spin": "triplet", "tries": 216, "path": "The lowest found. A lower one may exist.", "stages": [{"imaginary_mode_cm-1": "68i", "enthalpy_over_the_free_reactants_at_298_K_kJ_mol": {"ωB97M-V": -88.0, "PW6B95-D3(BJ)": -96.3, "PBE0-D3(BJ)": -106.0, "r²SCAN-D4": -115.2, "CCSD(T)": -98.7, "range": "27.2 kJ/mol, 27% of their mean size", "signs": "agree"}, "of_which_zero_point_kJ_mol": 6.9, "entropy_at_298_K_J_mol_K": -176.6, "parting": ["Ir–Cl 2.38 Å, order 0.56", "Si–H 3.32 Å, order 0.00"], "forming": ["Ir–H 1.59 Å, order 0.87", "Si–Cl 2.69 Å, order 0.38"], "other_bonds_between_the_two": ["Ir–Si 2.43 Å, order 0.66"], "charge_on_the_first_reactants_atoms_e": -0.06, "spin_on_them": 2.02, "structure_Å": "Ir 0.00 0.00 0.00; Cl 0.26 -0.67 -2.07; Cl -2.03 1.18 -0.38; Cl 0.10 0.40 2.16; Si 0.39 2.33 -0.57; H 1.39 -0.73 0.24; H -0.04 2.65 -1.95; H -0.14 3.26 0.44; Si 2.71 2.12 -0.43; H 3.18 1.11 -1.41; H 3.36 3.43 -0.74; H 3.09 1.70 0.94"}], "lowest_complexes_found": [{"what": "the products' complex", "enthalpy_over_the_free_reactants_at_298_K_kJ_mol": {"ωB97M-V": -157.9, "PBE0-D3(BJ)": -150.6, "r²SCAN-D4": -137.9, "range": "20.0 kJ/mol, 13% of their mean size", "signs": "agree"}, "entropy_at_298_K_J_mol_K": -161.4, "parting": ["Ir–Cl 2.70 Å, order 0.18", "Si–H 4.80 Å, order 0.00"], "forming": ["Ir–H 1.55 Å, order 0.94", "Si–Cl 2.09 Å, order 1.01"], "other_bonds_between_the_two": ["Ir–Si 2.96 Å, order 0.15", "Ir–H 1.89 Å, order 0.21"], "charge_on_the_first_reactants_atoms_e": -0.22, "spin_on_them": 1.82}, {"what": "the reactants' complex", "enthalpy_over_the_free_reactants_at_298_K_kJ_mol": {"ωB97M-V": -124.6, "PW6B95-D3(BJ)": -128.7, "PBE0-D3(BJ)": -138.6, "r²SCAN-D4": -141.6, "range": "17.0 kJ/mol, 13% of their mean size", "signs": "agree"}, "entropy_at_298_K_J_mol_K": -171.8, "parting": ["Ir–Cl 2.27 Å, order 0.94", "Si–H 1.68 Å, order 0.50"], "forming": ["Ir–H 1.72 Å, order 0.42", "Si–Cl 3.28 Å, order 0.05"], "other_bonds_between_the_two": ["Ir–Si 2.62 Å, order 0.41", "Ir–Si 2.31 Å, order 0.67"], "charge_on_the_first_reactants_atoms_e": -0.31, "spin_on_them": 1.63}]}], "rates": {"°C": [100, 200, 300, 400], "log10_rate_constant_cm3_per_molecule_and_s": {"ωB97M-V": [-9.5, -9.5, -9.4, -9.4], "PBE0-D3(BJ)": [-9.5, -9.5, -9.4, -9.4], "r²SCAN-D4": [-9.5, -9.5, -9.4, -9.4], "CCSD(T)": [-9.5, -9.5, -9.4, -9.4], "range": [0.0, 0.0, 0.0, 0.0]}, "ωB97M-V_log10_chance_per_collision": [0.0, 0.0, 0.0, -0.1], "ωB97M-V_limited_at_300_°C_by": "the reactants' meeting, so this is only a ceiling, and the need to line up can make the real rate far lower", "ωB97M-V_tunnelling_factor_at_the_highest_saddle": [1.0, 1.0, 1.0, 1.0]}, "doubts": ["An open 5d shell has strong spin–orbit coupling, which is left out, and can move these energies by tens of kJ/mol.", "Some of these results are doubtful; see the notes after them."], "notes_on_the_results": {"doubts": ["IrHCl2 didn't converge in PW6B95-D3(BJ).", "CCSD(T) is unsure for IrHCl2, whose T1 diagnostic is 0.083.", "A complex didn't converge in PW6B95-D3(BJ).", "Its highest saddle lies below the free reactants in electronic energy, where transition-state theory overstates the rate. No barrier was sought on the way into the complex before it."]}, "run_times": ["search over shapes, conformers and spins, with the learned potential OrbMol-v2, 4 runs (4 to 8 atoms): 12 to 19 s each on 4 vCPUs (Intel Xeon).", "ωB97X-D3(BJ) relaxations and vibrations, and single points in four functionals, in PySCF, 2 runs (4 atoms): 635 to 2,136 s each on 16 vCPUs (AMD EPYC).", "ωB97X-D3(BJ) relaxations and vibrations, and single points in four functionals, in PySCF, 2 runs (8 atoms): 60 to 114 s each on 4 vCPUs (AMD EPYC, Intel Xeon).", "search for a reaction's path, with the learned potential OrbMol-v2, 2 runs (12 atoms): 217 to 598 s each on 16 vCPUs (AMD EPYC).", "ωB97X-D3(BJ) saddle search and vibrations, and single points in four functionals, in PySCF (12 atoms): 5,252 s on 8 vCPUs (Intel Xeon).", "ωB97X-D3(BJ) relaxation of a complex, its vibrations, and single points in four functionals, in PySCF, 2 runs (12 atoms): 2,751 to 4,213 s each on 8 vCPUs (Intel Xeon).", "CCSD(T) in a triple-zeta basis, and MP2 in that and a quadruple-zeta one, in PySCF (12 atoms): 9,481 s on 32 vCPUs (AMD EPYC).", "CCSD(T) in a triple-zeta basis, and MP2 in that and a quadruple-zeta one, in PySCF, 2 runs (4 atoms): 600 to 628 s each on 8 vCPUs (AMD EPYC, Intel Xeon).", "CCSD(T) in a triple-zeta basis, and MP2 in that and a quadruple-zeta one, in PySCF, 2 runs (8 atoms): 59 to 179 s each on 4 vCPUs (AMD EPYC)."]}